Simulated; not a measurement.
{"property": "segregation of a dopant, solute or vacancy to a planar fault", "host": "RhAl", "host_structure": "B2", "fault": "antiphase boundary on (1 1 0), with a shift of 1/2[1 -1 1]", "guest": "Nb on a site of Rh", "series": ["Guests on sites of Rh at the antiphase boundary on (1 1 0), with a shift of 1/2[1 -1 1] in B2 RhAl"], "definition": "A segregation energy is that of the cell with the guest at a site, less that with it at the reference, 11.6 Å from the fault's middle. A negative one means that the fault binds the guest. As the clean fault relaxed, its two sides moved 0.8 Å sideways from the ideal structure's.", "method": "r²SCAN, with plane waves and PAW, in a fixed periodic cell of 132 sites, in which the faults lie 23 Å apart and the guest 8.4 Å from its images. The learned potential PET-MAD, which knows no charge, relaxed 15 starts, with the guest or its neighbours pushed off each site. r²SCAN relaxed every atom, from each ideal site, keeping each start's symmetry. The plane waves faded out smoothly about a cutoff of 450 eV, with Gaussian smearing of 0.2 eV, and energies are taken to zero width. It was relaxed on 3×3×1 k-points, and its energy is on 9×8×2. The DFT code's search for lower electronic states ran on each final structure, on the coarser mesh, and included magnetic ones. PBEsol and RPBE repeated the main sites as single points on r²SCAN's structures, at 360 and 360 eV. The structures were scaled by 0.998 for PBEsol and 1.014 for RPBE, which brings the pure host to that functional's own volume. There is no spin–orbit coupling, and no vibration or temperature. Neighbours are listed out to 3.15 Å, or to 1.22 times the nearest one's distance if that is more.", "known_errors": "These segregation energies haven't been checked against measurements. Wider or longer cells, or denser k-meshes, moved the energies of ten substitutional solutes in nonmagnetic elemental metals by 0.005 eV (5%) on average, and at most by 0.02. Larger cells weren't tried in compounds. A search with three times the starts and no symmetry changed one of 13 cases drawn at random, none of them an interstitial, by over 0.01 eV. That was Ni in TiN, by 0.06, which can leave its site in several directions. A metal's expansion is an estimate, corrected by the finer mesh's stress and a guessed stiffness, and can differ by 0.05 Å from its relaxed structure's.", "doubts": ["Some of these results are doubtful; see the notes after them."], "segregation_energy_on_the_site_nearest_the_fault's_middle_eV": {"r2SCAN": -0.635, "PBEsol": -0.709, "RPBE": -0.579}, "agreement": "The methods agree on the sign. They span 0.13, or 20% of their mean size.", "sites": [{"height_ang": 1.15, "segregation_energy_eV": {"r2SCAN": -0.635, "PBEsol": -0.709, "RPBE": -0.579}, "r2SCAN": {"without_the_guest": {"neighbours_ang": "2 Al at 2.518, 1 Al at 2.560, 2 Al at 2.568, 2 Al at 2.594, 1 Rh at 2.924, 2 Rh at 2.979, 2 Rh at 2.995, 1 Rh at 3.028", "bader_charge_e": -2.16}, "neighbours_ang": "2 Al at 2.655, 2 Rh at 2.662, 1 Al at 2.692, 2 Al at 2.766, 2 Al at 2.787, 1 Rh at 2.911, 1 Rh at 2.917, 1 Rh at 3.028, 1 Rh at 3.186", "move_off_the_site_ang": 0.31, "bader_charge_e": 0.2, "moment_muB": 0.34, "segregation_on_the_coarser_mesh_eV": -0.674}}, {"height_ang": 3.26, "segregation_energy_eV": {"r2SCAN": 0.209, "PBEsol": 0.227, "RPBE": 0.205}, "r2SCAN": {"without_the_guest": {"neighbours_ang": "2 Al at 2.539, 4 Al at 2.580, 2 Al at 2.648, 1 Rh at 2.924, 1 Rh at 2.955, 1 Rh at 2.972, 2 Rh at 2.979, 1 Rh at 3.028", "bader_charge_e": -2.08}, "neighbours_ang": "2 Al at 2.669, 4 Al at 2.687, 2 Al at 2.713, 1 Rh at 2.812, 2 Rh at 2.966, 1 Rh at 2.987, 1 Rh at 3.024, 1 Rh at 3.044", "move_off_the_site_ang": 0.1, "bader_charge_e": 0.05, "moment_muB": 1.25, "segregation_on_the_coarser_mesh_eV": 0.179}}, {"height_ang": 5.34, "segregation_energy_eV": {"r2SCAN": 0.089}, "r2SCAN": {"without_the_guest": {"neighbours_ang": "2 Al at 2.559, 4 Al at 2.580, 2 Al at 2.621, 1 Rh at 2.955, 2 Rh at 2.971, 3 Rh at 2.978", "bader_charge_e": -2.09}, "neighbours_ang": "2 Al at 2.660, 4 Al at 2.665, 2 Al at 2.691, 1 Rh at 2.936, 1 Rh at 2.970, 2 Rh at 2.976, 2 Rh at 3.017", "move_off_the_site_ang": 0.04, "bader_charge_e": -0.15, "moment_muB": 1.35, "segregation_on_the_coarser_mesh_eV": 0.061}}, {"height_ang": 9.54, "segregation_energy_eV": {"r2SCAN": 0.002}, "r2SCAN": {"without_the_guest": {"neighbours_ang": "6 Al at 2.579, 2 Al at 2.587, 3 Rh at 2.974, 3 Rh at 2.979", "bader_charge_e": -2.13}, "neighbours_ang": "4 Al at 2.655, 2 Al at 2.660, 2 Al at 2.666, 2 Rh at 2.982, 2 Rh at 2.995, 2 Rh at 3.003", "move_off_the_site_ang": 0.0, "bader_charge_e": -0.29, "moment_muB": 1.33, "segregation_on_the_coarser_mesh_eV": 0.005}}, {"height_ang": 11.64, "role": "the reference", "stands_at_eV": 0.0, "r2SCAN": {"without_the_guest": {"neighbours_ang": "8 Al at 2.580, 6 Rh at 2.978", "bader_charge_e": -2.14}, "neighbours_ang": "4 Al at 2.654, 4 Al at 2.662, 2 Rh at 2.984, 4 Rh at 3.001", "move_off_the_site_ang": 0.0, "bader_charge_e": -0.31, "moment_muB": 1.31}}], "relaxation_volume_at_the_reference_from_the_cell's_pressure_r2SCAN_ang3": 7.6, "clean_fault_r2SCAN": {"energy_mJ_per_m2": 744, "expansion_along_the_normal_ang": 0.2, "volume_for_each_site_ang3": 13.33}, "perfect_crystal_r2SCAN": {"space_group": "Pm-3m (221)", "unstrained_cell_to_which_the_indices_refer": {"a_ang": 2.979, "b_ang": 2.979, "c_ang": 2.979, "alpha": 90.0, "beta": 90.0, "gamma": 90.0}, "bulk_modulus_at_fixed_shape_and_sites_GPa": 213}, "structures_r2SCAN": {"about": "The atoms are those nearest the guest, in Å from it, with z along the fault's normal.", "cell_ang": [[0.0, 8.425, 0.0], [-8.936, 0.0, 0.0], [-1.489, 0.828, 23.366]], "at_a_height_of_1.15_ang": ["Nb 0.000 0.000 0.000", "Al -1.624 -2.089 0.187", "Al 1.632 -2.087 0.188", "Rh -1.455 -0.732 -2.105", "Rh 1.459 -0.734 -2.104", "Al -0.001 1.498 -2.237", "Al -1.474 2.335 0.131", "Al 1.483 2.333 0.132", "Al -1.509 0.120 2.338", "Al 1.518 0.120 2.337", "Rh -2.895 0.181 0.238", "Rh 2.902 0.181 0.238", "Rh 0.005 -1.953 2.314", "Rh 0.004 2.191 2.312", "Al 0.000 -2.852 -2.061", "Al 2.969 1.356 -2.071", "Al -2.969 1.356 -2.072", "Rh 0.003 -4.010 0.239", "Al 0.002 -0.707 -4.208", "Rh -2.989 -1.993 2.353", "Rh 2.998 -1.994 2.352", "Rh -2.977 2.208 2.330", "Rh 1.508 3.485 -2.183", "Rh -1.506 3.487 -2.184", "Rh 2.987 2.209 2.329", "Rh 0.005 0.106 4.435", "Al -3.010 -2.874 -2.091", "Al 3.010 -2.875 -2.091", "Rh -1.504 1.391 -4.277", "Rh 1.504 1.391 -4.277"], "at_the_reference": ["Nb 0.000 0.000 0.000", "Al -1.533 2.167 0.000", "Al -1.533 -2.167 0.000", "Al 1.533 2.167 0.000", "Al 1.533 -2.167 0.000", "Al -1.532 0.000 2.176", "Al 1.532 0.000 -2.176", "Al -1.531 0.000 -2.177", "Al 1.531 0.000 2.177", "Rh 2.984 0.000 0.000", "Rh -2.984 0.000 0.000", "Rh 0.001 2.118 -2.126", "Rh 0.001 -2.119 -2.125", "Rh -0.001 2.119 2.125", "Rh -0.001 -2.118 2.126", "Rh 0.000 4.213 0.000", "Rh 0.001 0.000 -4.230", "Rh -0.001 0.000 4.230", "Rh -2.987 2.115 -2.121", "Rh 2.987 -2.115 2.121", "Rh -2.989 -2.115 2.121", "Rh 2.989 2.115 -2.121", "Rh 2.987 2.116 2.121", "Rh -2.987 -2.116 -2.121", "Rh -2.988 2.116 2.121", "Rh 2.988 -2.116 -2.121"]}, "notes_on_the_results": {"doubts": ["The guest's moment differs by over 1 μB between sites, so their energies are of unlike magnetic states.", "In PBEsol the largest moments at the main sites are 0, 0 and 0.19 μB, unlike r²SCAN's, so its energies are of another magnetic state."]}, "run_times": ["r²SCAN relaxation of the perfect crystal, in the DFT code (2 atoms): 13 s on 8 vCPUs (AMD EPYC).", "a search of a boundary's structures on the learned potential PET-MAD (22 atoms): 45 s on 16 vCPUs (AMD EPYC).", "r²SCAN relaxation of a fault, with single points of it and of the perfect crystal, in the DFT code (22 atoms): 514 s on 16 vCPUs (AMD EPYC).", "a search of a guest's sites and forms on the learned potential PET-MAD (132 atoms): 45 s on 16 vCPUs (Intel Xeon).", "r²SCAN runs of the wide cell without a guest, in the DFT code, 2 runs (132 atoms): 326 to 329 s each on 16 vCPUs (AMD EPYC, Intel Xeon 6975P-C).", "r²SCAN relaxation and single point of a guest at one site, in the DFT code, 4 runs (132 atoms): 2,300 to 5,156 s each on 32 vCPUs (AMD EPYC 9755, Intel Xeon).", "r²SCAN relaxation and single point of a guest at one site, in the DFT code (132 atoms): 4,551 s on 16 vCPUs (Intel Xeon 6975P-C).", "PBEsol search for the perfect crystal's volume, in the DFT code (2 atoms): 5 s on 8 vCPUs (AMD EPYC).", "PBEsol single points on r²SCAN's structures, in the DFT code, 3 runs (132 atoms): 31 to 60 s each on one H100.", "RPBE search for the perfect crystal's volume, in the DFT code (2 atoms): 7 s on 8 vCPUs (AMD EPYC).", "RPBE single points on r²SCAN's structures, in the DFT code (132 atoms): 899 s on 16 vCPUs (Intel Xeon 6975P-C).", "RPBE single points on r²SCAN's structures, in the DFT code, 2 runs (132 atoms): 34 to 37 s each on one H100."]}